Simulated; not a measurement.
{"series": "Adsorption of chlorinating gases on bare β-Si₃N₄(0001)", "what_changes": "the gas", "about": "These values are gathered from the members' own records, and the series may have further members that aren't given here. A pair of members is compared in the methods that have both. The methods disagree on it if two put it in opposite orders, each by more than any stated margin, and it's otherwise too close to tell if one is within that margin. Signs are counted likewise. A percentage is null where the mean size is within the margin. Agreement between methods doesn't show that they're right.", "quantities": [{"quantity": "adsorption energy, in eV", "methods_and_checks": ["Plane-wave PAW DFT, with one adsorbate in a periodic slab's cell. A learned potential proposed the poses, r²SCAN+rVV10 relaxed the best, and the other functionals took its lowest structure, which they relaxed again on metals and left as it was elsewhere, so another form may be lower in them. Each value is for the lowest structure found in which the adsorbate stays whole, counted from the clean slab and the free adsorbate, and is negative for binding. A member that reacted in every start, or in effect in its lowest structure, is missing. Reactions weren't searched for and no barrier was calculated, so a member with no remark on a lower product may be only metastable too. Members can also differ in their cell, as each one's coverage shows, and unlike surfaces in their slab's thickness and in how fully they're ended."], "members": [{"member": "HCl", "note": "0.7 per nm²; Cl bonded to the surface's Si at 2.35 Å; counted from a metastable form of the clean slab; the search also met a lower product of a reaction, at -3.63 eV in r²SCAN+rVV10; its class is unchecked against measurements", "r²SCAN+rVV10": -0.77, "rev-vdW-DF2": -0.67, "RPBE-D3": -0.57, "HSE06-D3": -0.79, "ωB97M-V": -0.74}, {"member": "Cl2", "note": "0.7 per nm²; Cl bonded to the surface's Si at 2.33 Å; counted from a metastable form of the clean slab; the search also met a lower product of a reaction, at -4.08 eV in r²SCAN+rVV10; its class is unchecked against measurements", "r²SCAN+rVV10": -1.23, "rev-vdW-DF2": -1.19, "RPBE-D3": -1.02, "HSE06-D3": -1.11, "ωB97M-V": -0.82}, {"member": "BCl3", "note": "0.7 per nm²; B bonded to the surface's N at 1.51 Å; counted from a metastable form of the clean slab; the search also met a lower product of a reaction, at -4.39 eV in r²SCAN+rVV10; its class is unchecked against measurements", "r²SCAN+rVV10": -1.81, "rev-vdW-DF2": -1.62, "RPBE-D3": -1.42, "HSE06-D3": -2.06, "ωB97M-V": -1.89}], "agreement": {"margin": 0.05, "all methods": {"on_each_member's_sign": {"agree": 3, "disagree": 0}, "on_each_pair's_order": {"agree": 3, "disagree": 0}}, "rev-vdW-DF2 against r²SCAN+rVV10": {"on_each_member's_sign": {"agree": 3, "disagree": 0}, "on_each_pair's_order": {"agree": 3, "disagree": 0}, "mean_difference": 0.11, "mean_absolute_difference_as_percent_of_the_mean_size": 8.7, "mean_absolute_difference_in_changes_between_members_as_percent_of_their_mean_size": 14.4}, "RPBE-D3 against r²SCAN+rVV10": {"on_each_member's_sign": {"agree": 3, "disagree": 0}, "on_each_pair's_order": {"agree": 3, "disagree": 0}, "mean_difference": 0.267, "mean_absolute_difference_as_percent_of_the_mean_size": 21.0, "mean_absolute_difference_in_changes_between_members_as_percent_of_their_mean_size": 18.3}, "HSE06-D3 against r²SCAN+rVV10": {"on_each_member's_sign": {"agree": 3, "disagree": 0}, "on_each_pair's_order": {"agree": 3, "disagree": 0}, "mean_difference": -0.05, "mean_absolute_difference_as_percent_of_the_mean_size": 10.2, "mean_absolute_difference_in_changes_between_members_as_percent_of_their_mean_size": 35.6}, "ωB97M-V against r²SCAN+rVV10": {"on_each_member's_sign": {"agree": 3, "disagree": 0}, "on_each_pair's_order": {"agree": 3, "disagree": 0}, "mean_difference": 0.12, "mean_absolute_difference_as_percent_of_the_mean_size": 13.6, "mean_absolute_difference_in_changes_between_members_as_percent_of_their_mean_size": 47.1}}}]}